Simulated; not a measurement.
{"series": "Adsorption of Si2H6 on fluorinated crystalline oxides", "what_changes": "the oxide", "about": "These values are gathered from the members' own records, and the series may have further members that aren't given here. A pair of members is compared in the methods that have both. The methods disagree on it if two put it in opposite orders, each by more than any stated margin, and it's otherwise too close to tell if one is within that margin. Signs are counted likewise. A percentage is null where the mean size is within the margin. Agreement between methods doesn't show that they're right.", "quantities": [{"quantity": "adsorption energy, in eV", "methods_and_checks": ["Plane-wave PAW DFT, with one adsorbate in a periodic slab's cell. A learned potential proposed the poses, r²SCAN+rVV10 relaxed the best, and the other functionals took its lowest structure, which they relaxed again on metals and left as it was elsewhere, so another form may be lower in them. Each value is for the lowest structure found in which the adsorbate stays whole, counted from the clean slab and the free adsorbate, and is negative for binding. A member that reacted in every start, or in effect in its lowest structure, is missing. Reactions weren't searched for and no barrier was calculated, so a member with no remark on a lower product may be only metastable too. Members can also differ in their cell, as each one's coverage shows, and unlike surfaces in their slab's thickness and in how fully they're ended."], "members": [{"member": "fluorinated α-Al₂O₃(0001), with 15.3 bridging F per nm²", "note": "0.7 per nm²; no bond to the surface; its class is unchecked against measurements", "r²SCAN+rVV10": -0.21, "rev-vdW-DF2": -0.21, "RPBE-D3": -0.25, "HSE06-D3": -0.34, "ωB97M-V": -0.25}, {"member": "α-cristobalite SiO₂(101) with 4.9 F per nm²", "note": "0.6 per nm²; no bond to the surface; its class is unchecked against measurements", "r²SCAN+rVV10": -0.31, "rev-vdW-DF2": -0.28, "RPBE-D3": -0.29, "HSE06-D3": -0.39, "ωB97M-V": -0.34}, {"member": "fluorinated anatase TiO₂(101), with 5.2 terminal F and 5.2 bridging F per nm²", "note": "0.9 per nm²; no bond to the surface; the search also met a lower product of a reaction, at -1.53 eV in r²SCAN+rVV10; that product may have a partly filled band, so its energy may depend more than usual on the coverage; its class is unchecked against measurements; its own record has a doubt", "r²SCAN+rVV10": -0.29, "rev-vdW-DF2": -0.24, "RPBE-D3": -0.31, "HSE06-D3": -0.41, "ωB97M-V": -0.31}, {"member": "fluorinated wurtzite ZnO(10-10), with 11.9 F per nm²", "note": "0.7 per nm²; H partly bonded to the surface's Zn at 2.11 Å; counted from a metastable form of the clean slab; the search also met a lower product of a reaction, at -1.22 eV in r²SCAN+rVV10; that product may have a partly filled band, so its energy may depend more than usual on the coverage; its class is unchecked against measurements; its own record has a doubt", "r²SCAN+rVV10": -0.54, "rev-vdW-DF2": -0.36, "RPBE-D3": -0.44, "HSE06-D3": -0.53, "ωB97M-V": -0.5}, {"member": "fluorinated β-Ga₂O₃(010), with 2.9 terminal F and 8.7 bridging F per nm²", "note": "0.7 per nm²; H bonded to the surface's Ga at 1.80 Å; counted from a metastable form of the clean slab; the search also met a lower product of a reaction, at -1.11 eV in r²SCAN+rVV10; its class is unchecked against measurements", "r²SCAN+rVV10": -0.93, "rev-vdW-DF2": -0.77, "RPBE-D3": -0.62, "HSE06-D3": -0.9, "ωB97M-V": -0.88}, {"member": "fluorinated bixbyite Y₂O₃(111), with 3.1 bridging F per nm²", "note": "0.5 per nm²; Si bonded to the surface's O at 1.79 Å; its class is unchecked against measurements", "r²SCAN+rVV10": -0.77, "rev-vdW-DF2": -0.49, "RPBE-D3": -0.32, "HSE06-D3": -0.98, "ωB97M-V": -0.75}, {"member": "fluorinated monoclinic ZrO₂(-111), with 18.0 F per nm²", "note": "0.8 per nm²; H bonded to the surface's Zr at 2.31 Å; counted from a metastable form of the clean slab; its class is unchecked against measurements", "r²SCAN+rVV10": -0.42, "rev-vdW-DF2": -0.35, "RPBE-D3": -0.3, "HSE06-D3": -0.56, "ωB97M-V": -0.47}, {"member": "fluorinated bixbyite In₂O₃(111), with 3.4 bridging F per nm²", "note": "0.6 per nm²; Si bonded to the surface's F at 1.81 Å, with 1 In–F bond of the slab opened; the search also met a lower product of a reaction, at -2.45 eV in r²SCAN+rVV10; that product may have a partly filled band, so its energy may depend more than usual on the coverage; its class is unchecked against measurements; its own record has a doubt", "r²SCAN+rVV10": -0.78, "rev-vdW-DF2": -0.53, "RPBE-D3": -0.28, "HSE06-D3": -0.91, "ωB97M-V": -0.65}, {"member": "fluorinated rutile SnO₂(110), with 4.7 terminal F and 4.7 bridging F per nm²", "note": "0.8 per nm²; no bond to the surface; the search also met a lower product of a reaction, at -1.93 eV in r²SCAN+rVV10; that product may have a partly filled band, so its energy may depend more than usual on the coverage; its class is unchecked against measurements; its own record has a doubt", "r²SCAN+rVV10": -0.36, "rev-vdW-DF2": -0.36, "RPBE-D3": -0.31, "HSE06-D3": -0.4}, {"member": "fluorinated monoclinic HfO₂(-111), with 18.3 F per nm²", "note": "0.8 per nm²; H bonded to the surface's Hf at 2.27 Å; counted from a metastable form of the clean slab; its class is unchecked against measurements", "r²SCAN+rVV10": -0.43, "rev-vdW-DF2": -0.33, "RPBE-D3": -0.26, "HSE06-D3": -0.55, "ωB97M-V": -0.47}], "agreement": {"margin": 0.05, "all methods": {"on_each_member's_sign": {"agree": 10, "disagree": 0}, "on_each_pair's_order": {"agree": 13, "disagree": 3, "too_close_to_tell": 29}}, "rev-vdW-DF2 against r²SCAN+rVV10": {"on_each_member's_sign": {"agree": 10, "disagree": 0}, "on_each_pair's_order": {"agree": 34, "disagree": 0, "too_close_to_tell": 11}, "mean_difference": 0.112, "mean_absolute_difference_as_percent_of_the_mean_size": 22.2, "mean_absolute_difference_in_changes_between_members_as_percent_of_their_mean_size": 42.2}, "RPBE-D3 against r²SCAN+rVV10": {"on_each_member's_sign": {"agree": 10, "disagree": 0}, "on_each_pair's_order": {"agree": 19, "disagree": 2, "too_close_to_tell": 24}, "mean_difference": 0.166, "mean_absolute_difference_as_percent_of_the_mean_size": 35.3, "mean_absolute_difference_in_changes_between_members_as_percent_of_their_mean_size": 78.2}, "HSE06-D3 against r²SCAN+rVV10": {"on_each_member's_sign": {"agree": 10, "disagree": 0}, "on_each_pair's_order": {"agree": 35, "disagree": 1, "too_close_to_tell": 9}, "mean_difference": -0.093, "mean_absolute_difference_as_percent_of_the_mean_size": 20.0, "mean_absolute_difference_in_changes_between_members_as_percent_of_their_mean_size": 29.9}, "ωB97M-V against r²SCAN+rVV10": {"on_each_member's_sign": {"agree": 9, "disagree": 0}, "on_each_pair's_order": {"agree": 31, "disagree": 0, "too_close_to_tell": 5}, "mean_difference": 0.00667, "mean_absolute_difference_as_percent_of_the_mean_size": 9.0, "mean_absolute_difference_in_changes_between_members_as_percent_of_their_mean_size": 22.3}}}]}